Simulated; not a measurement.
{"material": "P-4m2 Ga₂AsP(100) [zincblende (110)] on I-42m Cu₂CdGeSe₄(001)", "family": "junctions of semiconductors and insulators", "design": {"substrate": "Cu2CdGeSe4", "film": "Ga2AsP", "fit": 1}, "method": "One abrupt interface between two stoichiometric slabs in vacuum, at 0 K, with the film strained to the substrate. Indices are on the axes of each space group's standard setting. Each crystal was relaxed beforehand in r²SCAN+rVV10 in VASP. The learned potential PET-MAD ranked its faces and endings, and with D3 chose the arrangement, and but for magnetic metals and some other magnets set the film's thinning and inner displacements and each slab's far face, which DFT holds as they are. r²SCAN+rVV10 in our DFT code (PAW, 480 eV, dipole correction) relaxed up to 6 Å on each side of the interface, and the same atoms of each slab alone, for up to three pairs of endings. The values are those of the pair with the highest work of separation less the cost of its two cuts, which is the potential's less what the bare slabs gain in DFT. Band edges are those of the unstrained bulk crystals in HSE06, plus any spin–orbit shift from r²SCAN in VASP, lined up by the atoms' potentials in each slab's middle, and followed to the interface along any field there.", "check_against_measurements": {"summary": "The valence offsets were compared with published measurements on 103 pairs, whatever face was measured, and the conduction offsets on 40, many of them derived from measured gaps. They were 0.91 and 0.93 eV off (root mean square). Half of the valence offsets were within 0.38 eV, but 19 missed by over 1 eV, and the worst by 3.9 eV. Sorted afterwards, those with a face that is said to be made neutral by a partly filled plane, or with a warning of a field, did no better than predicting no change, and those with a gap of over 6 eV were about 1.2 eV off. The work and the dipole are unchecked. About a fifth of the library was added after this comparison: most of its magnets, ordered alloys and semimetals, every crystal of over 24 atoms, and those with Pr, Nd or a noble gas.", "properties": {"valence offset": {"bar": "missed, with a mean error in a change of 0.92 eV, against a bar of 0.35 and 1.76 for predicting no change", "least_change_taken_as_resolved": "0.95 eV"}, "conduction offset": {"bar": "missed, with a mean error in a change of 0.70 eV, against a bar of 0.35 and 1.42 for predicting no change", "least_change_taken_as_resolved": "0.95 eV"}}}, "warnings": ["Under this face, Ga₂AsP's ordered cell has planes with unlike shares of As and P, where a random alloy's are alike. So its bare levels and the values belong to this ordering and ending, and needn't be the alloy's.", "Ga₂AsP is a small ordered cell, which stands for a crystal whose mixed atoms are usually disordered. Its gap and band edges may differ from a random one's by a few tenths of an eV.", "Nothing tests how far the two crystals would react in time, or whether this interface could be grown. Other faces, endings or oxygen contents can give very different values."], "caution": "Some of these results are doubtful; see the notes after them.", "substrate": {"formula": "Cu2CdGeSe4", "space_group": "I-42m", "lattice_lengths_A": [5.754, 5.754, 11.037], "face": "(001)", "cells_in_the_ending": 1, "outer_planes_before_relaxing": "Cu, Se₂ at 1.3 Å, CdGe at 2.8 Å (the cut goes through a plane of Cu₂, and leaves it partly filled, with Cu)", "on_the_relaxed_bare_face": "each element's outermost atom lies at a depth of 0.0 Å for Cu, 0.1 Å for Se, 1.5 Å for Cd and 1.6 Å for Ge", "hse06_gap_eV": 0.83, "r2scan_rvv10_gap_without_spin_orbit_coupling_eV": 0.17, "spin_orbit_coupling_included": true, "bare_ionisation_energy_eV": 5.3, "bare_electron_affinity_eV": 4.47}, "film": {"formula": "Ga2AsP", "space_group": "P-4m2", "lattice_lengths_A": [3.912, 3.912, 5.561], "face": "(100)", "cells_in_the_ending": 1, "outer_planes_before_relaxing": "GaP, GaAs at 2.0 Å", "on_the_relaxed_bare_face": "each element's outermost atom lies at a depth of 0.0 Å for P, 0.6 Å for Ga and 2.1 Å for As", "note": "The lattice lengths are the unstrained crystal's, and the bare levels the strained film's.", "hse06_gap_eV": 1.76, "r2scan_rvv10_gap_without_spin_orbit_coupling_eV": 1.45, "spin_orbit_coupling_included": true, "bare_ionisation_energy_eV": 5.43, "bare_electron_affinity_eV": 3.67}, "fit": "3 cells of Ga₂AsP(100) on 2 of Cu₂CdGeSe₄(001), with [001] along [100], in 66.2 Å² and 136 atoms; the film is strained by +3.5% and −1.9% in the plane and −0.8% along its normal", "values": {"valence_offset_eV": -0.46, "conduction_offset_eV": 0.47, "work_of_separation_J_per_m2": 0.52, "shortest_distance_across_A": 2.22, "interface_dipole_eV": -0.33, "alignment": "straddling (type I), with the lower conduction edge in Cu₂CdGeSe₄ and the higher valence edge in Cu₂CdGeSe₄"}, "standard_errors": {}, "definitions": {"valence_offset_eV": "The film's valence edge less the substrate's.", "conduction_offset_eV": "The film's conduction edge less the substrate's.", "work_of_separation_J_per_m2": "The energy to part the interface into two relaxed slabs, with the film still strained.", "shortest_distance_across_A": "The shortest distance between an atom of the substrate and one of the film.", "interface_dipole_eV": "How far joining raises the film's levels against the substrate's, from where a common vacuum level puts them."}, "search": ["the learned potential PET-MAD, with D3's dispersion, relaxed 32 placings of 2 pairs of endings, and has a work of separation of 0.51 J/m² for this one", "Cu₂CdGeSe₄ ends, before relaxing and in one cell of its face, in Cu, Se₂ at 1.3 Å, CdGe at 2.8 Å (the cut goes through a plane of Cu₂, and leaves it partly filled, with Cu)", "Ga₂AsP ends, before relaxing and in one cell of its face, in GaP, GaAs at 2.0 Å", "Ga₂AsP's indices are on its ordered cell's axes, and its (100) is the (110) face of its parent zincblende"], "other_endings": ["in the same DFT with Ga₂AsP ending in GaAs, GaP at 2.0 Å, which ranks 0.13 J/m² behind: valence offset −0.72 eV, conduction offset +0.22 eV, dipole −0.61 eV and work of separation 0.39 J/m², with a bare ionisation energy of 5.40 eV for Ga₂AsP and As–Cu nearest across (its joined cell's furthest atom, of Cu, moved 0.72 Å)"], "bonding": "shortest distance across 2.22 Å (P–Cu, the film's atom first); contacts within 1.17 times their covalent radii and 0.7 Å of both atoms' shortest: P–Cu 3.0 per nm² at 2.22–2.25 Å", "structure": {"cell_A": [[5.754, 0.0, 0.0], [0.0, 11.508, 0.0], [0.0, 0.0, 57.6]], "symbols": "Cu Se Se Cd Ge Se Se Cu Cu Se Se Cd Ge Se Se Cu Cu Se Se Cd Ge Se Se Cu Cu Se Se Cd Ge Se Se Cu Cu Se Se Cd Ge Se Se Cu Cu Se Se Cd Ge Se Se Cu Cu Se Se Cd Ge Se Se Cu Cu Se Se Cd Ge Se Se Cu Ga As Ga P Ga As Ga P Ga As Ga P Ga As Ga P Ga As Ga P Ga As Ga P Ga As Ga P Ga As Ga P Ga As Ga P Ga As Ga P Ga As Ga P Ga As Ga P Ga As Ga P Ga As Ga P Ga As Ga P Ga As Ga P Ga As Ga P Ga As Ga P", "substrate_atoms": 64, "positions_from_the_learned_potential_A": [[2.88, 0.01, 6.8], [1.17, 4.33, 6.85], [4.6, 1.44, 6.85], [2.87, 2.88, 8.31], [5.75, 11.51, 8.38], [4.41, 4.42, 9.87], [1.34, 1.33, 9.87], [5.75, 2.88, 11.12], [2.88, 5.75, 11.12], [4.2, 1.55, 12.38], [1.55, 4.2, 12.38], [0.0, 0.0, 13.88], [2.88, 2.88, 13.88], [1.55, 1.55, 15.37], [4.2, 4.2, 15.37], [2.88, 0.0, 16.64], [0.0, 2.88, 16.64], [1.33, 4.43, 17.9], [4.43, 1.33, 17.9], [2.88, 2.88, 19.4], [0.0, 0.0, 19.4], [4.43, 4.43, 20.89], [1.33, 1.33, 20.89], [0.05, 2.92, 22.14], [2.88, 5.75, 22.19], [4.23, 1.57, 23.33], [1.51, 4.26, 23.47], [0.05, 0.06, 24.88], [2.88, 2.85, 24.84], [1.78, 1.42, 26.36], [4.11, 4.16, 26.4], [5.66, 2.52, 27.08], [2.88, 5.77, 6.8], [1.17, 10.08, 6.85], [4.6, 7.19, 6.85], [2.87, 8.63, 8.31], [5.75, 5.75, 8.38], [4.41, 10.18, 9.87], [1.34, 7.08, 9.87], [5.75, 8.63, 11.12], [2.88, 11.51, 11.12], [4.2, 7.3, 12.38], [1.55, 9.96, 12.38], [0.0, 5.75, 13.88], [2.88, 8.63, 13.88], [1.55, 7.3, 15.37], [4.2, 9.96, 15.37], [2.88, 5.75, 16.64], [0.0, 8.63, 16.64], [1.33, 10.18, 17.9], [4.43, 7.08, 17.9], [2.88, 8.63, 19.4], [0.0, 5.75, 19.4], [4.43, 10.18, 20.89], [1.33, 7.08, 20.89], [5.7, 8.58, 22.15], [2.87, 11.49, 22.16], [4.24, 7.26, 23.49], [1.51, 9.93, 23.36], [0.05, 5.8, 25.14], [2.87, 8.66, 24.87], [1.72, 7.35, 26.53], [4.08, 10.14, 26.27], [0.08, 8.86, 27.17], [1.12, 1.7, 50.06], [2.34, 3.62, 50.8], [3.66, 3.62, 48.72], [5.06, 1.7, 48.58], [0.72, 1.7, 46.64], [2.22, 3.62, 46.69], [3.67, 3.62, 44.73], [5.07, 1.7, 44.73], [0.7, 1.72, 42.79], [2.19, 3.64, 42.79], [3.67, 3.62, 40.85], [5.07, 1.7, 40.84], [0.7, 1.72, 38.9], [2.19, 3.64, 38.91], [3.67, 3.62, 36.96], [5.07, 1.7, 36.96], [0.7, 1.72, 35.02], [2.19, 3.64, 35.02], [3.65, 3.63, 33.07], [5.08, 1.73, 33.07], [0.67, 1.73, 31.09], [2.13, 3.66, 31.1], [3.92, 3.73, 29.48], [5.07, 1.74, 29.13], [1.12, 9.37, 50.06], [2.34, 11.29, 50.8], [3.66, 11.29, 48.72], [5.06, 9.37, 48.58], [0.72, 9.37, 46.64], [2.22, 11.29, 46.69], [3.67, 11.29, 44.73], [5.07, 9.37, 44.73], [0.7, 9.4, 42.79], [2.19, 11.31, 42.79], [3.67, 11.29, 40.85], [5.07, 9.37, 40.84], [0.7, 9.4, 38.9], [2.19, 11.31, 38.91], [3.67, 11.29, 36.96], [5.07, 9.37, 36.96], [0.7, 9.4, 35.02], [2.19, 11.31, 35.02], [3.68, 11.33, 33.09], [5.06, 9.4, 33.12], [0.73, 9.38, 31.23], [2.17, 11.32, 31.13], [3.92, 11.28, 29.49], [5.2, 9.37, 29.26], [1.12, 5.54, 50.06], [2.34, 7.45, 50.8], [3.66, 7.45, 48.72], [5.06, 5.53, 48.58], [0.72, 5.54, 46.64], [2.22, 7.46, 46.69], [3.67, 7.45, 44.73], [5.07, 5.54, 44.73], [0.7, 5.56, 42.79], [2.19, 7.47, 42.79], [3.67, 7.45, 40.85], [5.07, 5.54, 40.84], [0.7, 5.56, 38.9], [2.19, 7.47, 38.91], [3.67, 7.45, 36.96], [5.07, 5.54, 36.96], [0.7, 5.56, 35.02], [2.19, 7.47, 35.02], [3.68, 7.47, 33.11], [5.06, 5.54, 33.1], [0.65, 5.57, 31.15], [2.18, 7.45, 31.17], [3.96, 7.43, 29.58], [5.23, 5.59, 29.1]], "relaxed_positions_A": [[2.88, 0.01, 6.8], [1.17, 4.33, 6.85], [4.6, 1.44, 6.85], [2.87, 2.88, 8.31], [5.75, 11.51, 8.38], [4.41, 4.42, 9.87], [1.34, 1.33, 9.87], [5.75, 2.88, 11.12], [2.88, 5.75, 11.12], [4.2, 1.55, 12.38], [1.55, 4.2, 12.38], [0.0, 0.0, 13.88], [2.88, 2.88, 13.88], [1.55, 1.55, 15.37], [4.2, 4.2, 15.37], [2.88, 0.0, 16.64], [0.0, 2.88, 16.64], [1.33, 4.43, 17.9], [4.43, 1.33, 17.9], [2.88, 2.88, 19.4], [0.0, 0.0, 19.4], [4.43, 4.43, 20.89], [1.33, 1.33, 20.89], [0.05, 2.92, 22.13], [2.88, 5.75, 22.18], [4.23, 1.58, 23.32], [1.51, 4.25, 23.48], [0.05, 0.07, 24.85], [2.88, 2.84, 24.84], [1.78, 1.4, 26.37], [4.1, 4.16, 26.43], [5.66, 2.5, 27.1], [2.88, 5.77, 6.8], [1.17, 10.08, 6.85], [4.6, 7.19, 6.85], [2.87, 8.63, 8.31], [5.75, 5.75, 8.38], [4.41, 10.18, 9.87], [1.34, 7.08, 9.87], [5.75, 8.63, 11.12], [2.88, 11.51, 11.12], [4.2, 7.3, 12.38], [1.55, 9.96, 12.38], [0.0, 5.75, 13.88], [2.88, 8.63, 13.88], [1.55, 7.3, 15.37], [4.2, 9.96, 15.37], [2.88, 5.75, 16.64], [0.0, 8.63, 16.64], [1.33, 10.18, 17.9], [4.43, 7.08, 17.9], [2.88, 8.63, 19.4], [0.0, 5.75, 19.4], [4.43, 10.18, 20.89], [1.33, 7.08, 20.89], [5.7, 8.58, 22.14], [2.87, 11.49, 22.16], [4.24, 7.25, 23.49], [1.52, 9.92, 23.36], [0.06, 5.81, 25.14], [2.88, 8.66, 24.87], [1.75, 7.35, 26.55], [4.11, 10.12, 26.27], [0.11, 8.85, 27.2], [1.1, 1.71, 50.06], [2.32, 3.63, 50.8], [3.65, 3.63, 48.72], [5.05, 1.71, 48.58], [0.7, 1.71, 46.64], [2.21, 3.63, 46.7], [3.65, 3.63, 44.73], [5.05, 1.72, 44.73], [0.68, 1.74, 42.79], [2.18, 3.65, 42.79], [3.65, 3.63, 40.85], [5.05, 1.72, 40.85], [0.68, 1.74, 38.91], [2.18, 3.65, 38.91], [3.65, 3.63, 36.97], [5.05, 1.72, 36.97], [0.68, 1.74, 35.02], [2.18, 3.65, 35.03], [3.64, 3.64, 33.06], [5.07, 1.74, 33.07], [0.66, 1.73, 31.08], [2.13, 3.67, 31.09], [3.91, 3.73, 29.43], [5.06, 1.74, 29.13], [1.1, 9.38, 50.06], [2.32, 11.3, 50.8], [3.65, 11.3, 48.72], [5.05, 9.38, 48.58], [0.7, 9.39, 46.64], [2.21, 11.3, 46.7], [3.65, 11.3, 44.73], [5.05, 9.39, 44.73], [0.68, 9.41, 42.79], [2.18, 11.32, 42.79], [3.65, 11.3, 40.85], [5.05, 9.39, 40.85], [0.68, 9.41, 38.91], [2.18, 11.32, 38.91], [3.65, 11.3, 36.97], [5.05, 9.39, 36.97], [0.68, 9.41, 35.02], [2.18, 11.32, 35.03], [3.67, 11.34, 33.08], [5.05, 9.4, 33.12], [0.71, 9.39, 31.22], [2.16, 11.32, 31.12], [3.91, 11.28, 29.47], [5.21, 9.37, 29.25], [1.1, 5.55, 50.06], [2.32, 7.47, 50.8], [3.65, 7.47, 48.72], [5.05, 5.55, 48.58], [0.7, 5.55, 46.64], [2.21, 7.47, 46.7], [3.65, 7.46, 44.73], [5.05, 5.55, 44.73], [0.68, 5.57, 42.79], [2.18, 7.49, 42.79], [3.65, 7.46, 40.85], [5.05, 5.55, 40.85], [0.68, 5.57, 38.91], [2.18, 7.49, 38.91], [3.65, 7.46, 36.97], [5.05, 5.55, 36.97], [0.68, 5.57, 35.02], [2.18, 7.49, 35.03], [3.67, 7.47, 33.1], [5.05, 5.55, 33.1], [0.64, 5.58, 31.15], [2.17, 7.46, 31.17], [3.96, 7.44, 29.56], [5.24, 5.6, 29.1]], "largest_force_eV_per_A": 0.031}, "notes_on_the_results": {"known_limit": "Our DFT code often warns that a k-mesh, which is shifted off Γ, lacks the crystal's symmetry. For 107 bulk crystals with that warning, the HSE06 gaps were within 0.1 eV of VASP's. Its effect on the slabs is untested. ", "warnings": ["Cu₂CdGeSe₄'s bare levels, and so the dipole, are those of its partly filled plane, and may be far from a real surface's. So may the line-up, where the crystals hardly bond."]}, "run_times": ["structure search with the learned potential PET-MAD and D3 (136 atoms): 277 s on 16 vCPUs (AMD EPYC).", "r²SCAN+rVV10 potentials and edges of a bulk crystal in our DFT code, 2 runs (4 to 8 atoms): 7 to 15 s each on 16 vCPUs (AMD EPYC, Intel Xeon).", "HSE06 band edges of a bulk crystal in our DFT code, 2 runs (4 to 8 atoms): 6 to 19 s each on 16 vCPUs (AMD EPYC).", "r²SCAN+rVV10 relaxation of a slab in our DFT code, 5 runs (64 to 136 atoms): 46 to 615 s each on 16 vCPUs (AMD EPYC).", "r²SCAN+rVV10 single point of a slab in our DFT code, 5 runs (64 to 136 atoms): 46 to 311 s each on 16 vCPUs (AMD EPYC)."]}